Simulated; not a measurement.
{"material": "amorphous Si₈₈La₁₂ oxynitride with 22% N", "family": "silicate, aluminate and oxynitride glasses", "design": {"Al": 0, "Mg": 0, "Sr": 0, "La": 12, "Y": 0, "Sc": 0, "Ta": 0, "Ti": 0, "nitrogen": 22}, "nominal_atomic_percent": {"Si": 32.03, "La": 4.37, "O": 49.61, "N": 13.99}, "method": "One small cell of this glass, which a learned potential quenched from the melt. r²SCAN in the DFT code relaxed the atoms without spin, in a cell whose volume the potential had set, and HSE06 was run on the result. A gap lies between a cell's highest filled and lowest empty levels at Γ, so tail and defect states count. The formation energy is from the elements' crystals and O₂ and N₂ molecules, with no correction. The quench is many orders of magnitude faster than any real melt's, and the glass has no hydrogen or pores, so a deposited film may be denser or lighter. This composition may crystallise, unmix or lose nitrogen when it is really melted.", "check_against_measurements": "None of these values has been checked against measurements.", "atoms_in_the_cell": {"La": 3, "N": 11, "O": 40, "Si": 26}, "shows_crystalline_order": false, "formation_energy_ev_per_atom": -2.54, "r2scan_gap_ev": 4.283, "hse06_gap_ev": 5.47, "relaxation": {"converged": true, "steps": 8, "energy_change_ev": -0.106, "largest_force_left_ev_per_angstrom": 0.031}, "structure_from_the_learned_potential": {"cubic_cell_side_angstrom": 10.326, "positions_angstrom": {"La": [[7.484, 1.984, 6.374], [5.93, 3.914, 10.048], [8.328, 5.654, 5.66]], "N": [[5.512, 6.26, 9.533], [4.402, 2.155, 6.528], [6.673, 8.687, 8.782], [4.939, 7.551, 6.969], [0.667, 3.446, 9.617], [9.684, 2.589, 1.678], [3.834, 9.819, 5.376], [9.59, 4.616, 3.789], [6.157, 3.361, 2.391], [6.22, 4.057, 5.131], [1.709, 6.158, 2.694]], "O": [[6.723, 6.001, 3.309], [1.202, 8.539, 1.26], [1.718, 8.869, 3.781], [9.316, 9.594, 8.0], [1.668, 1.1, 2.08], [0.386, 0.789, 10.186], [2.347, 3.619, 2.436], [9.955, 2.006, 7.913], [3.206, 1.798, 4.111], [2.191, 1.486, 8.241], [9.836, 5.226, 1.202], [2.531, 6.308, 7.893], [0.59, 2.321, 4.06], [1.437, 9.058, 8.906], [0.175, 7.404, 7.275], [8.201, 2.176, 3.927], [8.394, 9.602, 0.248], [1.205, 9.552, 6.291], [9.934, 7.272, 3.045], [3.996, 4.982, 6.404], [7.182, 0.705, 8.549], [0.885, 6.683, 9.736], [3.796, 5.402, 1.001], [4.246, 5.12, 3.5], [7.521, 8.497, 2.504], [8.666, 3.763, 6.882], [7.018, 0.726, 2.053], [8.585, 3.875, 9.59], [6.19, 9.869, 6.443], [2.765, 7.387, 5.578], [0.159, 4.99, 7.65], [3.321, 7.821, 10.282], [4.268, 2.645, 9.333], [6.122, 3.684, 7.701], [4.453, 0.191, 8.399], [9.579, 10.309, 2.294], [7.406, 6.444, 7.494], [5.788, 1.274, 4.344], [5.766, 8.154, 4.364], [5.19, 7.521, 1.744]], "Si": [[2.344, 8.952, 5.269], [5.157, 8.761, 5.734], [6.166, 7.132, 8.237], [9.567, 2.995, 3.376], [4.496, 6.804, 0.417], [8.065, 9.635, 9.028], [5.81, 4.566, 3.557], [0.455, 8.973, 7.614], [5.92, 10.005, 8.075], [6.713, 1.949, 3.101], [6.282, 7.547, 2.937], [1.148, 7.804, 2.715], [3.019, 5.101, 2.426], [9.66, 3.658, 8.223], [1.983, 2.23, 3.191], [8.093, 9.844, 1.823], [0.168, 1.053, 1.449], [0.843, 1.864, 9.042], [5.133, 3.82, 6.423], [9.812, 3.792, 0.447], [4.285, 1.16, 5.102], [0.957, 6.263, 8.168], [3.793, 1.7, 8.147], [3.593, 6.523, 6.7], [10.302, 5.676, 2.709], [1.731, 8.035, 10.145]]}}, "structure_relaxed_by_dft": {"cubic_cell_side_angstrom": 10.326, "positions_angstrom": {"La": [[7.527, 2.003, 6.362], [5.935, 3.918, 10.028], [8.335, 5.682, 5.666]], "N": [[5.49, 6.274, 9.54], [4.396, 2.169, 6.507], [6.66, 8.7, 8.773], [4.939, 7.569, 6.979], [0.673, 3.448, 9.616], [9.697, 2.591, 1.679], [3.832, 9.815, 5.357], [9.594, 4.596, 3.8], [6.174, 3.379, 2.396], [6.245, 4.091, 5.146], [1.714, 6.149, 2.708]], "O": [[6.724, 6.011, 3.297], [1.173, 8.506, 1.272], [1.694, 8.863, 3.797], [9.326, 9.56, 8.001], [1.666, 1.107, 2.051], [0.371, 0.801, 10.169], [2.334, 3.618, 2.46], [9.968, 2.031, 7.89], [3.187, 1.782, 4.098], [2.181, 1.468, 8.21], [9.853, 5.226, 1.216], [2.547, 6.316, 7.912], [0.572, 2.281, 4.055], [1.445, 9.031, 8.918], [0.195, 7.388, 7.263], [8.198, 2.162, 3.941], [8.377, 9.634, 0.23], [1.218, 9.536, 6.309], [9.936, 7.238, 3.084], [4.025, 4.998, 6.42], [7.188, 0.711, 8.517], [0.871, 6.677, 9.727], [3.803, 5.383, 1.02], [4.256, 5.112, 3.522], [7.505, 8.501, 2.474], [8.638, 3.786, 6.916], [7.026, 0.741, 2.05], [8.596, 3.893, 9.596], [6.189, 9.878, 6.425], [2.771, 7.374, 5.574], [0.187, 4.973, 7.623], [3.303, 7.804, 10.307], [4.23, 2.672, 9.311], [6.133, 3.652, 7.702], [4.454, 0.21, 8.388], [9.576, 10.303, 2.276], [7.397, 6.471, 7.499], [5.77, 1.288, 4.323], [5.78, 8.162, 4.363], [5.163, 7.519, 1.758]], "Si": [[2.348, 8.934, 5.273], [5.163, 8.761, 5.731], [6.157, 7.136, 8.253], [9.561, 2.982, 3.38], [4.477, 6.786, 0.436], [8.055, 9.649, 9.01], [5.826, 4.572, 3.561], [0.471, 8.946, 7.627], [5.913, 10.02, 8.061], [6.712, 1.966, 3.096], [6.269, 7.544, 2.931], [1.136, 7.787, 2.733], [3.029, 5.089, 2.451], [9.67, 3.675, 8.243], [1.96, 2.22, 3.19], [8.082, 9.853, 1.806], [0.165, 1.056, 1.432], [0.853, 1.881, 9.032], [5.156, 3.83, 6.426], [9.828, 3.8, 0.451], [4.282, 1.17, 5.089], [0.965, 6.246, 8.167], [3.79, 1.715, 8.13], [3.601, 6.528, 6.715], [10.314, 5.647, 2.728], [1.718, 8.008, 10.161]]}}, "run_times": ["a learned potential's quench at 7 K/ps in LAMMPS, 4 melts to a run, 4 runs (401 to 404 atoms): 4,142 to 4,609 s each on 4 vCPUs (AMD EPYC).", "a learned potential's quench of 6 small cells in LAMMPS (80 atoms): 329 s on 4 vCPUs (AMD EPYC).", "r²SCAN relaxation, 6 runs (80 to 82 atoms): 29 to 79 s each on 16 vCPUs (AMD EPYC, Intel Xeon).", "r²SCAN single point, 6 runs (80 to 82 atoms): 7 to 12 s each on 16 vCPUs (AMD EPYC, Intel Xeon).", "HSE06 single point, 6 runs (80 to 82 atoms): 14 to 28 s each on 16 vCPUs (AMD EPYC, Intel Xeon)."]}